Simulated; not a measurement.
{"series": "Adsorption of WCl5 on H-ended Si", "what_changes": "the face", "about": "These values are gathered from the members' own records, and the series may have further members that aren't given here. A pair of members is compared in the methods that have both. The methods disagree on it if two put it in opposite orders, each by more than any stated margin, and it's otherwise too close to tell if one is within that margin. Signs are counted likewise. A percentage is null where the mean size is within the margin. Agreement between methods doesn't show that they're right.", "quantities": [{"quantity": "adsorption energy, in eV", "methods_and_checks": ["Plane-wave PAW DFT, with one adsorbate in a periodic slab's cell. A learned potential proposed the poses, r²SCAN+rVV10 relaxed the best, and the other functionals took its lowest structure, which they relaxed again on metals and left as it was elsewhere, so another form may be lower in them. Each value is for the lowest structure found in which the adsorbate stays whole, counted from the clean slab and the free adsorbate, and is negative for binding. A member that reacted in every start, or in effect in its lowest structure, is missing. Reactions weren't searched for and no barrier was calculated, so a member with no remark on a lower product may be only metastable too. Members can also differ in their cell, as each one's coverage shows, and unlike surfaces in their slab's thickness and in how fully they're ended."], "members": [{"member": "Si(100)-(2×1), with one H on each dimer atom", "note": "0.8 per nm²; W bonded to the surface's H at 1.92 Å; its class is unchecked against measurements", "r²SCAN+rVV10": -0.77, "rev-vdW-DF2": -0.74, "RPBE-D3": -0.77, "HSE06-D3": -1.06, "ωB97M-V": -0.86}, {"member": "Si(110), with one H on each top Si atom", "note": "0.8 per nm²; W bonded to the surface's H at 2.22 Å; its class is unchecked against measurements", "r²SCAN+rVV10": -0.44, "rev-vdW-DF2": -0.42, "RPBE-D3": -0.48, "HSE06-D3": -0.67, "ωB97M-V": -0.5}, {"member": "Si(111), with one H on each top Si atom", "note": "0.9 per nm²; W bonded to the surface's H at 2.15 Å; its class is unchecked against measurements", "r²SCAN+rVV10": -0.39, "rev-vdW-DF2": -0.41, "RPBE-D3": -0.47, "HSE06-D3": -0.69, "ωB97M-V": -0.45}], "agreement": {"margin": 0.05, "all methods": {"on_each_member's_sign": {"agree": 3, "disagree": 0}, "on_each_pair's_order": {"agree": 2, "disagree": 0, "too_close_to_tell": 1}}, "rev-vdW-DF2 against r²SCAN+rVV10": {"on_each_member's_sign": {"agree": 3, "disagree": 0}, "on_each_pair's_order": {"agree": 2, "disagree": 0, "too_close_to_tell": 1}, "mean_difference": 0.01, "mean_absolute_difference_as_percent_of_the_mean_size": 4.4, "mean_absolute_difference_in_changes_between_members_as_percent_of_their_mean_size": 13.2}, "RPBE-D3 against r²SCAN+rVV10": {"on_each_member's_sign": {"agree": 3, "disagree": 0}, "on_each_pair's_order": {"agree": 2, "disagree": 0, "too_close_to_tell": 1}, "mean_difference": -0.04, "mean_absolute_difference_as_percent_of_the_mean_size": 7.5, "mean_absolute_difference_in_changes_between_members_as_percent_of_their_mean_size": 21.1}, "HSE06-D3 against r²SCAN+rVV10": {"on_each_member's_sign": {"agree": 3, "disagree": 0}, "on_each_pair's_order": {"agree": 2, "disagree": 0, "too_close_to_tell": 1}, "mean_difference": -0.273, "mean_absolute_difference_as_percent_of_the_mean_size": 51.3, "mean_absolute_difference_in_changes_between_members_as_percent_of_their_mean_size": 18.4}, "ωB97M-V against r²SCAN+rVV10": {"on_each_member's_sign": {"agree": 3, "disagree": 0}, "on_each_pair's_order": {"agree": 2, "disagree": 0, "too_close_to_tell": 1}, "mean_difference": -0.07, "mean_absolute_difference_as_percent_of_the_mean_size": 13.1, "mean_absolute_difference_in_changes_between_members_as_percent_of_their_mean_size": 7.9}}}]}